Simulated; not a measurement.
{"reaction": "Ir(acac)(CO)2 + N2H4 → Ir(acac)(NH2)2(CO)2", "what": "Oxidative addition in the gas: the metal inserts into the N–NH2 bond of N2H4.", "abbreviations": {"acac": "acetylacetonate, C5H7O2"}, "about": "One reaction of two uncharged molecules in the gas. The first is a precursor for atomic layer or chemical vapour deposition, a fragment of one or the product of its earlier exchanges, and the other a co-reactant, etchant, by-product or radical that it may meet. Such reactions run where doses overlap, and are only analogues of those on a surface. The reaction was listed by rule, so the same pair may react faster in another way, and its molecules may never have been made. Each is taken as a monomer, though some, such as BH3 and many of Al's, dimerise. Formulas show which atoms are joined, and no multiple bonds.", "method": {"program": "PySCF 2.15.1, in Gaussian basis sets with density fitting. Elements beyond Kr have scalar-relativistic core potentials, and lighter ones no relativity.", "search": "The learned potential OrbMol-v2 searched each molecule's shapes, conformers and spins. It sought the path from random guesses with the bonds half made, and by drawing the free molecules together, and followed each saddle down on both sides. Isomers of one complex are taken to interconvert freely.", "structures": "The lowest few forms of each molecule and the lowest path's saddles were relaxed in ωB97X-D3(BJ), in def2-TZVP with def2-SVP on C and H. So were that path's intermediates, and the reactants' complex and the deepest one where the potential binds them by over 34 kJ/mol, in one whole spin. That functional also gave the harmonic vibrations (by finite differences), the dipoles, the Mayer bond orders and the Hirshfeld charges, whose free atoms are spherical, spin-restricted Hartree–Fock ones.", "energies": "Single points on those structures in def2-TZVPD, with no counterpoise correction. ωB97M-V is the main method, and each molecule has the spin that is lowest in it. Open shells are unrestricted, and so is a singlet saddle, pair's complex or molecule with a partly filled d shell, where ωB97X-D3(BJ) finds that lower. Those states were tested for stability only in that functional, from which the others start. The d⁰ molecules of Cr, Ru and Os were tested too, unless a doubt says otherwise, but are taken as open shells only where all four functionals prefer that by 8 kJ/mol or more, since exact exchange favours it. Other singlet molecules are restricted and untested. r²SCAN has no exact exchange, and usually puts barriers too low. Spin–orbit coupling is left out, but for the levels of free O, OH and halogen atoms, which are from separate first-order PBE0 runs in our DFT code.", "thermal_terms": "Ideal gases at 1 bar, of rigid rotors with unscaled harmonic vibrations, each in one conformer. The entropy of modes under about 100 cm⁻¹ is damped by Grimme's formula. All the methods share these terms.", "rates": "Transition-state theory from the free reactants over each saddle, with Eckart's tunnelling. That is in series with their meeting, as hard spheres 5 Å across, and with the products' parting, by detailed balance with such a meeting (or for a single product, with its falling apart at kT/h). They're forward rates, in the limit of high pressure, with any complex in a steady state. An error of 10 kJ/mol changes one eightfold at 300 °C. The shared entropies' error can be tenfold too, and isn't in the spread."}, "known_errors": ["Against measurements on small molecules, ωB97M-V missed three of our five marks. Its reaction enthalpies are off by 7 kJ/mol on average (8%) in 27 cases with no transition metal, which passed, and by 20 (24%) in 14 with one, which missed. Its 16 rates of abstraction are off threefold on average, which passed. Its 12 other rates are off twentyfold, and their changes between like cases by 106%, which missed. The worst are its only two of transition metals: Ti(NMe2)4 with NH3 is ten million times too slow, for no known reason, and Fe(CO)4 with H2, which changes spin, 20,000 times too fast. Its 20 activation energies are off by 7 kJ/mol (42%), which missed. In that order CCSD(T), which lacks that Ti case, is off by 6%, 16%, elevenfold, eightfold and 21%. Four more cases have no calculated rate. Nearly all the rates are of silanes and germanes, and none is of Mo, W, Ru, Rh or Ir, nor of an exchange between centres, a silylation, an addition to an oxo or a transfer of O.", "In 47 random cases with a rate, most of them small, a separate search from other random starts gave one over ten times higher in 1 (2%), by 300,000 times, and over ten times lower in 2.", "DFT refines only the potential's lowest saddle for a stage, unless that fails. "], "molecules": {"Ir(acac)(CO)2": {"spin": "singlet", "charges_e": ["Ir +0.09"], "dipole_D": 4.24, "symmetry_number": 2}, "N2H4": {"spin": "singlet", "reacting_bonds": ["N–N 1.42 Å, order 1.08"], "charges_e": ["N -0.23"], "dipole_D": 2.04, "symmetry_number": 2}, "Ir(acac)(NH2)2(CO)2": {"spin": "singlet", "reacting_bonds": ["Ir–N 2.04 Å, order 0.98", "Ir–N 2.02 Å, order 0.88"], "charges_e": ["Ir +0.34"], "dipole_D": 3.06, "symmetry_number": 1}}, "the_parted_bond_in_the_product": "N–N 2.92 Å, order 0.00", "reaction_enthalpy_at_298_K_kJ_mol": {"ωB97M-V": -32.0, "PW6B95-D3(BJ)": -16.8, "PBE0-D3(BJ)": -21.2, "r²SCAN-D4": -46.7, "range": "29.9 kJ/mol, 102% of their mean size", "signs": "agree"}, "of_which_zero_point_kJ_mol": -3.4, "reaction_entropy_at_298_K_J_mol_K": -154.4, "ωB97M-V_reaction_free_energy_at_1_bar_kJ_mol": {"100 °C": 25.8, "200 °C": 41.2, "300 °C": 56.3, "400 °C": 71.0}, "paths": [{"whole_spin": "singlet", "tries": 416, "path": "The lowest found. A lower one may exist.", "stages": [{"saddle_between": "the reactants' complex and the product, by descents on the potential, whose saddle is like this one", "imaginary_mode_cm-1": "671i", "enthalpy_over_the_free_reactants_at_298_K_kJ_mol": {"ωB97M-V": 208.7, "PW6B95-D3(BJ)": 198.5, "PBE0-D3(BJ)": 197.5, "r²SCAN-D4": 161.8, "range": "46.9 kJ/mol, 24% of their mean size", "signs": "agree"}, "of_which_zero_point_kJ_mol": -6.3, "entropy_at_298_K_J_mol_K": -160.3, "parting": ["N–N 2.06 Å, order 0.55"], "forming": ["Ir–N 1.99 Å, order 0.82", "Ir–N 2.22 Å, order 0.51"], "charge_on_the_first_reactants_atoms_e": -0.1, "spin_on_them": 0.36, "structure_Å": "Ir 0.00 0.00 0.00; C 1.65 -2.18 2.23; H 1.26 -3.07 1.71; H 2.27 -1.63 1.51; H 2.28 -2.49 3.07; C 0.50 -1.30 2.67; O -0.37 -0.98 1.75; C 0.36 -0.92 3.98; H 1.04 -1.36 4.72; C -0.63 0.02 4.47; C -0.83 0.05 5.97; H 0.13 0.20 6.48; H -1.53 0.86 6.24; H -1.24 -0.91 6.31; O -1.30 0.79 3.76; C 0.19 -1.62 -0.95; O 0.30 -2.62 -1.49; C 0.37 1.01 -1.51; O 0.61 1.65 -2.43; N -0.21 1.56 1.21; H -0.44 1.38 2.19; H -0.32 2.53 0.95; N -2.00 0.79 0.56; H -2.19 0.57 1.54; H -2.32 1.73 0.37"}]}], "rates": {"°C": [100, 200, 300, 400], "log10_rate_constant_cm3_per_molecule_and_s": {"ωB97M-V": [-43.9, -37.6, -33.5, -30.5], "PW6B95-D3(BJ)": [-42.5, -36.5, -32.6, -29.7], "PBE0-D3(BJ)": [-42.4, -36.4, -32.5, -29.7], "r²SCAN-D4": [-37.4, -32.5, -29.2, -26.9], "range": [6.5, 5.1, 4.3, 3.6]}, "ωB97M-V_log10_chance_per_collision": [-34.5, -28.3, -24.2, -21.3], "ωB97M-V_limited_at_300_°C_by": "a saddle", "ωB97M-V_tunnelling_factor_at_the_highest_saddle": [1.3, 1.2, 1.1, 1.1]}, "doubts": ["A single product has to lose its energy in collisions, so at a reactor's low pressure the rate can be far lower, or the product may fall apart in another way.", "Some of these results are doubtful; see the notes after them."], "notes_on_the_results": {"doubts": ["The singlet saddle mixes spins (⟨S²⟩ is 0.16 in ωB97M-V, for 0), so one determinant describes it poorly, and nothing was projected out."]}, "run_times": ["search over shapes, conformers and spins, with the learned potential OrbMol-v2, 2 runs (6 to 19 atoms): 16 to 107 s each on 4 vCPUs (AMD EPYC).", "ωB97X-D3(BJ) relaxations and vibrations, and single points in four functionals, in PySCF, 2 runs (19 to 25 atoms): 1,615 to 6,761 s each on 16 vCPUs (AMD EPYC).", "ωB97X-D3(BJ) relaxations and vibrations, and single points in four functionals, in PySCF (6 atoms): 35 s on 4 vCPUs (AMD EPYC).", "search over shapes, conformers and spins, with the learned potential OrbMol-v2 (25 atoms): 200 s on 16 vCPUs (AMD EPYC).", "search for a reaction's path, with the learned potential OrbMol-v2, 3 runs (25 atoms): 1,127 to 2,219 s each on 16 vCPUs (AMD EPYC).", "ωB97X-D3(BJ) saddle search and vibrations, and single points in four functionals, in PySCF (25 atoms): 8,522 s on 16 vCPUs (AMD EPYC)."]}